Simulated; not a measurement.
{"reaction": "Ru(acac)2(CO) + cyclo[NHSiH2NHSiH2] → RuH(cyclo[NSiH2NHSiH2])(acac)2(CO)", "site": "cyclo[NHSiH2NHSiH2] stands for a silazane ring of two Si. The surface is silicon nitride.", "fragment": "Ru(acac)2(CO) is a fragment of the precursor Ru(acac)2(CO)2, and the cost of making it is left out.", "what": "Oxidative addition. It breaks H–N, and makes Ru–H and Ru–N.", "abbreviations": {"acac": "acetylacetonate, C5H7O2"}, "about": "In area-selective deposition, unwanted growth often starts at a few sites or flaws of the surface that should stay bare. This is one first reaction at such a site, of a precursor, a fragment of one, an inhibitor, a co-reactant or a by-product. The second reactant is a small molecule that stands for one site of a surface, and its other groups only cap the bonds that would go on into the solid. It's free in the gas, so it lacks the solid's stiffness, crowding and neighbouring sites, and a cap that bends round and binds can set a value or a trend. Each molecule is taken as a monomer, though some dimerise, as many of Al's do. The entropies and rates are those of two free molecules, so they don't give a chance of sticking to a surface. The reaction was listed by rule, so the same pair may react faster in another way, and its molecules may never have been made. A complex may be held by a cap, and needn't be the lowest. Formulas show which atoms were joined at the start, and no multiple bonds.", "method": {"program": "PySCF 2.15.1, in Gaussian basis sets with density fitting. Elements beyond Kr have scalar-relativistic core potentials, and lighter ones no relativity.", "search": "The learned potential OrbMol-v2 searched each molecule's shapes, conformers and spins. It sought the path from random guesses with the bonds half made, and by drawing the free molecules together, and followed each saddle down on both sides. Isomers of one complex are taken to interconvert freely.", "structures": "The lowest few forms of each molecule and the lowest path's saddles were relaxed in ωB97X-D3(BJ), in def2-TZVP with def2-SVP on C and H. So were that path's intermediates, and the reactants' complex and the deepest one where the potential binds them by over 34 kJ/mol, in one whole spin. That functional also gave the harmonic vibrations (by finite differences), the dipoles, the Mayer bond orders and the Hirshfeld charges, whose free atoms are spherical, spin-restricted Hartree–Fock ones.", "energies": "Single points on those structures in def2-TZVPD, with no counterpoise correction. ωB97M-V is the main method, and each molecule has the spin that is lowest in it. Open shells are unrestricted, and so is a singlet saddle, pair's complex or molecule with a partly filled d shell, where ωB97X-D3(BJ) finds that lower. Those states were tested for stability only in that functional, from which the others start. The d⁰ molecules of Cr, Ru and Os were tested too, unless a doubt says otherwise, but are taken as open shells only where all four functionals prefer that by 8 kJ/mol or more, since exact exchange favours it. Other singlet molecules are restricted and untested. r²SCAN has no exact exchange, and usually puts barriers too low. Spin–orbit coupling is left out, but for the levels of free O, OH and halogen atoms, which are from separate first-order PBE0 runs in our DFT code.", "thermal_terms": "Ideal gases at 1 bar, of rigid rotors with unscaled harmonic vibrations, each in one conformer. The entropy of modes under about 100 cm⁻¹ is damped by Grimme's formula. All the methods share these terms.", "rates": "Transition-state theory from the free reactants over each saddle, with Eckart's tunnelling. That is in series with their meeting, as hard spheres 5 Å across, and with the products' parting, by detailed balance with such a meeting (or for a single product, with its falling apart at kT/h). They're forward rates, in the limit of high pressure, with any complex in a steady state. An error of 10 kJ/mol changes one eightfold at 300 °C. The shared entropies' error can be tenfold too, and isn't in the spread."}, "known_errors": ["Against measurements on small molecules, ωB97M-V missed three of our five marks. Its reaction enthalpies are off by 7 kJ/mol on average (8%) in 27 cases with no transition metal, which passed, and by 20 (24%) in 14 with one, which missed. Its 16 rates of abstraction are off threefold on average, which passed. Its 12 other rates are off twentyfold, and their changes between like cases by 106%, which missed. The worst are its only two of transition metals: Ti(NMe2)4 with NH3 is ten million times too slow, for no known reason, and Fe(CO)4 with H2, which changes spin, 20,000 times too fast. Its 20 activation energies are off by 7 kJ/mol (42%), which missed. In that order CCSD(T), which lacks that Ti case, is off by 6%, 16%, elevenfold, eightfold and 21%. Four more cases have no calculated rate. Nearly all the rates are of silanes and germanes, and none is of Mo, W, Ru, Rh or Ir, nor of an exchange between centres, a silylation, an addition to an oxo or a transfer of O.", "In 47 random cases with a rate, most of them small, a separate search from other random starts gave one over ten times higher in 1 (2%), by 300,000 times, and over ten times lower in 2.", "DFT refines only the potential's lowest saddle for a stage, unless that fails. ", "No site's model was checked against a measurement on a surface. So a small difference between two sites may be chance."], "molecules": {"Ru(acac)2(CO)": {"spin": "singlet", "charges_e": ["Ru +0.49"], "dipole_D": 1.75, "symmetry_number": 2}, "cyclo[NHSiH2NHSiH2]": {"spin": "singlet", "reacting_bonds": ["H–N 1.00 Å, order 0.96"], "dipole_D": 0.0, "symmetry_number": 4}, "RuH(cyclo[NSiH2NHSiH2])(acac)2(CO)": {"spin": "singlet", "reacting_bonds": ["Ru–H 1.66 Å, order 0.51", "Ru–N 1.95 Å, order 0.71"], "charges_e": ["Ru +0.57"], "dipole_D": 0.56, "symmetry_number": 1}}, "the_parted_bond_in_the_product": "H–N 3.53 Å, order 0.04", "reaction_enthalpy_at_298_K_kJ_mol": {"ωB97M-V": 93.4, "PW6B95-D3(BJ)": 91.0, "PBE0-D3(BJ)": 80.3, "r²SCAN-D4": 49.7, "range": "43.7 kJ/mol, 56% of their mean size", "signs": "agree"}, "of_which_zero_point_kJ_mol": -0.9, "reaction_entropy_at_298_K_J_mol_K": -191.6, "ωB97M-V_reaction_free_energy_at_1_bar_kJ_mol": {"100 °C": 165.7, "200 °C": 185.8, "300 °C": 205.9, "400 °C": 225.8}, "paths": [{"whole_spin": "singlet", "tries": 384, "path": "The lowest found. A lower one may exist.", "another_search": "Those tries were in two searches, of which the other found no path.", "stages": [{"saddle_between": "the reactants' complex and the product, by descents on the potential, whose saddle is like this one", "imaginary_mode_cm-1": "254i", "enthalpy_over_the_free_reactants_at_298_K_kJ_mol": {"ωB97M-V": 185.3, "PW6B95-D3(BJ)": 188.5, "PBE0-D3(BJ)": 186.8, "r²SCAN-D4": 154.0, "range": "34.5 kJ/mol, 19% of their mean size", "signs": "agree"}, "of_which_zero_point_kJ_mol": -3.1, "entropy_at_298_K_J_mol_K": -182.9, "parting": ["H–N 2.30 Å, order 0.00"], "forming": ["Ru–H 1.51 Å, order 0.89", "Ru–N 2.03 Å, order 0.66"], "charge_on_the_first_reactants_atoms_e": 0.44, "structure_Å": "Ru 0.00 0.00 0.00; C 0.59 -2.47 -3.51; H -0.38 -2.98 -3.58; H 1.38 -3.16 -3.85; H 0.55 -1.59 -4.17; C 0.80 -2.04 -2.08; O 0.07 -1.07 -1.71; C 1.70 -2.72 -1.25; H 2.28 -3.54 -1.67; C 1.72 -2.52 0.13; C 2.48 -3.47 1.02; H 3.13 -2.90 1.70; H 3.09 -4.18 0.44; H 1.76 -4.02 1.63; O 1.09 -1.61 0.77; C -1.92 2.68 2.79; H -2.14 1.86 3.49; H -2.79 3.35 2.75; H -1.04 3.22 3.17; C -1.61 2.07 1.45; O -0.47 1.49 1.40; C -2.51 2.20 0.39; H -3.44 2.73 0.55; C -2.14 1.85 -0.92; C -2.98 2.28 -2.09; H -3.86 2.86 -1.78; H -3.29 1.38 -2.65; H -2.36 2.89 -2.77; O -1.09 1.20 -1.22; C 1.65 0.94 -0.39; O 2.63 1.49 -0.59; N -3.53 -2.57 0.76; H -4.24 -3.12 1.20; Si -1.79 -2.70 0.80; H -1.19 -3.57 -0.26; H -1.26 -3.24 2.09; N -1.68 -1.01 0.53; H 0.24 -0.16 1.48; Si -3.38 -0.83 0.59; H -4.04 -0.28 -0.62; H -3.97 -0.08 1.75"}], "lowest_complexes_found": [{"what": "the reactants' complex", "enthalpy_over_the_free_reactants_at_298_K_kJ_mol": {"ωB97M-V": -116.8, "PW6B95-D3(BJ)": -103.1, "PBE0-D3(BJ)": -104.8, "r²SCAN-D4": -113.0, "range": "13.7 kJ/mol, 13% of their mean size", "signs": "agree"}, "entropy_at_298_K_J_mol_K": -178.7, "parting": ["H–N 1.01 Å, order 0.90"], "forming": ["Ru–H 2.54 Å, order 0.05", "Ru–N 2.14 Å, order 0.45"], "charge_on_the_first_reactants_atoms_e": -0.13}]}], "rates": {"°C": [100, 200, 300, 400], "log10_rate_constant_cm3_per_molecule_and_s": {"ωB97M-V": [-42.0, -36.4, -32.7, -30.1], "PW6B95-D3(BJ)": [-42.4, -36.7, -33.0, -30.4], "PBE0-D3(BJ)": [-42.2, -36.6, -32.9, -30.2], "r²SCAN-D4": [-37.6, -32.9, -29.9, -27.7], "range": [4.8, 3.8, 3.1, 2.7]}, "ωB97M-V_log10_chance_per_collision": [-32.4, -26.9, -23.2, -20.7], "ωB97M-V_limited_at_300_°C_by": "a saddle", "ωB97M-V_tunnelling_factor_at_the_highest_saddle": [1.0, 1.0, 1.0, 1.0]}, "doubts": ["Some of these results are doubtful; see the notes after them."], "notes_on_the_results": {"doubts": ["The pair has a bound form at -117 kJ/mol in ωB97M-V, far under both the free reactants and the products. Unless only a cap holds that, the molecule may stay on the site instead, or react in another way.", "In the product the new H bridges the metal and a ligand's carbon (C–H 1.37 Å, order 0.41), so it's no plain hydride.", "cyclo[NHSiH2NHSiH2] has an imaginary mode, of 164i cm⁻¹, which is counted as real. A lower structure may lie near.", "In ωB97X-D3(BJ) RuH(cyclo[NSiH2NHSiH2])(acac)2(CO) has a singlet form at least 216 kJ/mol lower, in which a new H–N bond has formed and a ligand has left the Ru, so it may not last.", "The product's values are for its lowest isomer, whose new ligands are 155° apart. The path may end in a higher isomer that has them side by side, and no way between the two was sought."]}, "run_times": ["search over shapes, conformers and spins, with the learned potential OrbMol-v2, 2 runs (31 to 41 atoms): 160 to 601 s each on 16 vCPUs (AMD EPYC).", "ωB97X-D3(BJ) relaxations and vibrations, and single points in four functionals, in PySCF (31 atoms): 7,491 s on 16 vCPUs (Intel Xeon).", "search over shapes, conformers and spins, with the learned potential OrbMol-v2 (10 atoms): 28 s on 4 vCPUs (AMD EPYC).", "ωB97X-D3(BJ) relaxations and vibrations, and single points in four functionals, in PySCF (10 atoms): 187 s on 8 vCPUs (AMD EPYC).", "ωB97X-D3(BJ) relaxations and vibrations, and single points in four functionals, in PySCF, 2 runs (41 atoms): 12,955 to 22,725 s each on 32 vCPUs (AMD EPYC, Intel Xeon).", "search for a reaction's path, with the learned potential OrbMol-v2, 3 runs (41 atoms): 2,973 to 3,239 s each on 16 vCPUs (AMD EPYC, Intel Xeon).", "ωB97X-D3(BJ) relaxation of a complex, its vibrations, and single points in four functionals, in PySCF, 2 runs (41 atoms): 17,354 to 19,466 s each on 32 vCPUs (AMD EPYC).", "ωB97X-D3(BJ) saddle search and vibrations, and single points in four functionals, in PySCF (41 atoms): 11,090 s on 32 vCPUs (AMD EPYC)."]}